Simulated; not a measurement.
{"reaction": "Rh(CH2CHCH2)3 + (CH3)2NNH2 → Rh(CH3N(CH3)NH)(CH2CHCH2)2 + CH3CHCH2", "what": "Protolysis in the gas: the CH3N(CH3)NH of (CH3)2NNH2 takes the place of CH2CHCH2 on Rh, and that leaves with its H.", "abbreviations": {"CH2CHCH2": "allyl"}, "about": "One reaction of two uncharged molecules in the gas. The first is a precursor for atomic layer or chemical vapour deposition, a fragment of one or the product of its earlier exchanges, and the other a co-reactant, etchant, by-product or radical that it may meet. Such reactions run where doses overlap, and are only analogues of those on a surface. The reaction was listed by rule, so the same pair may react faster in another way, and its molecules may never have been made. Each is taken as a monomer, though some, such as BH3 and many of Al's, dimerise. Formulas show which atoms are joined, and no multiple bonds.", "method": {"program": "PySCF 2.15.1, in Gaussian basis sets with density fitting. Elements beyond Kr have scalar-relativistic core potentials, and lighter ones no relativity.", "search": "The learned potential OrbMol-v2 searched each molecule's shapes, conformers and spins. It sought the path from random guesses with the bonds half made, and by drawing the free molecules together, and followed each saddle down on both sides. Isomers of one complex are taken to interconvert freely.", "structures": "The lowest few forms of each molecule and the lowest path's saddles were relaxed in ωB97X-D3(BJ), in def2-TZVP with def2-SVP on C and H. So were that path's intermediates, and the reactants' complex and the deepest one where the potential binds them by over 34 kJ/mol, in one whole spin. That functional also gave the harmonic vibrations (by finite differences), the dipoles, the Mayer bond orders and the Hirshfeld charges, whose free atoms are spherical, spin-restricted Hartree–Fock ones.", "energies": "Single points on those structures in def2-TZVPD, with no counterpoise correction. ωB97M-V is the main method, and each molecule has the spin that is lowest in it. Open shells are unrestricted, and so is a singlet saddle, pair's complex or molecule with a partly filled d shell, where ωB97X-D3(BJ) finds that lower. Those states were tested for stability only in that functional, from which the others start. The d⁰ molecules of Cr, Ru and Os were tested too, unless a doubt says otherwise, but are taken as open shells only where all four functionals prefer that by 8 kJ/mol or more, since exact exchange favours it. Other singlet molecules are restricted and untested. r²SCAN has no exact exchange, and usually puts barriers too low. Spin–orbit coupling is left out, but for the levels of free O, OH and halogen atoms, which are from separate first-order PBE0 runs in our DFT code.", "thermal_terms": "Ideal gases at 1 bar, of rigid rotors with unscaled harmonic vibrations, each in one conformer. The entropy of modes under about 100 cm⁻¹ is damped by Grimme's formula. All the methods share these terms.", "rates": "Transition-state theory from the free reactants over each saddle, with Eckart's tunnelling. That is in series with their meeting, as hard spheres 5 Å across, and with the products' parting, by detailed balance with such a meeting (or for a single product, with its falling apart at kT/h). They're forward rates, in the limit of high pressure, with any complex in a steady state. An error of 10 kJ/mol changes one eightfold at 300 °C. The shared entropies' error can be tenfold too, and isn't in the spread."}, "known_errors": ["Against measurements on small molecules, ωB97M-V missed three of our five marks. Its reaction enthalpies are off by 7 kJ/mol on average (8%) in 27 cases with no transition metal, which passed, and by 20 (24%) in 14 with one, which missed. Its 16 rates of abstraction are off threefold on average, which passed. Its 12 other rates are off twentyfold, and their changes between like cases by 106%, which missed. The worst are its only two of transition metals: Ti(NMe2)4 with NH3 is ten million times too slow, for no known reason, and Fe(CO)4 with H2, which changes spin, 20,000 times too fast. Its 20 activation energies are off by 7 kJ/mol (42%), which missed. In that order CCSD(T), which lacks that Ti case, is off by 6%, 16%, elevenfold, eightfold and 21%. Four more cases have no calculated rate. Nearly all the rates are of silanes and germanes, and none is of Mo, W, Ru, Rh or Ir, nor of an exchange between centres, a silylation, an addition to an oxo or a transfer of O.", "In 47 random cases with a rate, most of them small, a separate search from other random starts gave one over ten times higher in 1 (2%), by 300,000 times, and over ten times lower in 2.", "DFT refines only the potential's lowest saddle for a stage, unless that fails. "], "molecules": {"Rh(CH2CHCH2)3": {"spin": "singlet", "reacting_bonds": ["Rh–C 2.13 Å, order 0.49; summed over that group's 3 donor atoms, 1.77"], "charges_e": ["Rh +0.39"], "dipole_D": 0.42, "symmetry_number": 1}, "(CH3)2NNH2": {"spin": "singlet", "reacting_bonds": ["H–N 1.01 Å, order 0.99"], "dipole_D": 1.7, "symmetry_number": 1}, "Rh(CH3N(CH3)NH)(CH2CHCH2)2": {"spin": "singlet", "reacting_bonds": ["Rh–N 2.05 Å, order 0.74; summed over that group's 2 donor atoms, 1.10"], "charges_e": ["Rh +0.38"], "dipole_D": 2.31, "symmetry_number": 1}, "CH3CHCH2": {"spin": "singlet", "reacting_bonds": ["H–C 1.10 Å, order 0.96"], "dipole_D": 0.39, "symmetry_number": 1}}, "reaction_enthalpy_at_298_K_kJ_mol": {"ωB97M-V": 19.1, "PW6B95-D3(BJ)": 15.8, "PBE0-D3(BJ)": 19.2, "r²SCAN-D4": 6.0, "range": "13.2 kJ/mol, 88% of their mean size", "signs": "agree"}, "of_which_zero_point_kJ_mol": -2.5, "reaction_entropy_at_298_K_J_mol_K": -2.6, "ωB97M-V_reaction_free_energy_at_1_bar_kJ_mol": {"100 °C": 20.2, "200 °C": 20.7, "300 °C": 21.3, "400 °C": 21.9}, "paths": [{"whole_spin": "singlet", "tries": 184, "path": "The lowest found. A lower one may exist.", "stages": [{"saddle_between": "the reactants' complex and the products' complex, by descents on the potential, whose saddle is like this one", "imaginary_mode_cm-1": "1344i", "enthalpy_over_the_free_reactants_at_298_K_kJ_mol": {"ωB97M-V": 72.6, "PW6B95-D3(BJ)": 71.6, "PBE0-D3(BJ)": 58.9, "r²SCAN-D4": 46.1, "range": "26.5 kJ/mol, 43% of their mean size", "signs": "agree"}, "of_which_zero_point_kJ_mol": -6.3, "entropy_at_298_K_J_mol_K": -201.6, "parting": ["Rh–C 2.30 Å, order 0.54; summed over that group's 3 donor atoms, 0.72", "H–N 1.40 Å, order 0.32"], "forming": ["Rh–N 2.10 Å, order 0.51; summed over that group's 2 donor atoms, 0.54", "H–C 1.32 Å, order 0.64"], "charge_on_the_first_reactants_atoms_e": 0.03, "structure_Å": "Rh 0.00 0.00 0.00; C 0.47 -0.22 2.24; H 0.01 -1.16 2.55; H 1.56 -0.22 2.26; C -0.19 0.97 2.57; H 0.38 1.90 2.45; C -1.58 1.04 2.91; H -1.97 2.03 3.16; H -1.93 0.25 3.58; C 0.59 -2.08 -0.14; H 0.92 -2.39 0.86; H -0.07 -2.79 -0.65; C 1.43 -1.26 -0.93; H 1.31 -1.30 -2.02; C 2.14 -0.17 -0.36; H 2.65 0.51 -1.05; H 2.63 -0.29 0.61; C -0.52 2.16 -0.13; H 0.08 2.91 0.38; H -1.59 2.14 0.10; C -0.06 1.66 -1.36; H 0.93 1.96 -1.72; C -0.72 0.54 -1.95; H -1.80 0.49 -1.86; H -0.27 0.10 -2.85; C -3.31 -1.38 -0.98; H -2.41 -1.61 -1.56; H -4.16 -1.26 -1.66; H -3.52 -2.25 -0.31; N -3.10 -0.16 -0.21; C -4.28 0.18 0.57; H -4.53 -0.60 1.32; H -4.11 1.13 1.10; H -5.14 0.30 -0.11; N -1.97 -0.30 0.64; H -2.02 -1.24 1.05; H -2.00 0.53 1.76"}]}], "rates": {"°C": [100, 200, 300, 400], "log10_rate_constant_cm3_per_molecule_and_s": {"ωB97M-V": [-26.6, -24.6, -23.2, -22.1], "PW6B95-D3(BJ)": [-26.5, -24.4, -23.1, -22.1], "PBE0-D3(BJ)": [-24.7, -23.1, -21.9, -21.1], "r²SCAN-D4": [-22.9, -21.6, -20.7, -20.1], "range": [3.7, 3.0, 2.5, 2.0]}, "ωB97M-V_log10_chance_per_collision": [-17.1, -15.1, -13.8, -12.8], "ωB97M-V_limited_at_300_°C_by": "a saddle", "ωB97M-V_tunnelling_factor_at_the_highest_saddle": [3.8, 2.2, 1.7, 1.5]}, "run_times": ["search over shapes, conformers and spins, with the learned potential OrbMol-v2, 2 runs (25 to 28 atoms): 154 to 241 s each on 16 vCPUs (AMD EPYC).", "ωB97X-D3(BJ) relaxations and vibrations, and single points in four functionals, in PySCF (25 atoms): 2,402 s on 8 vCPUs (AMD EPYC).", "search over shapes, conformers and spins, with the learned potential OrbMol-v2, 2 runs (9 to 12 atoms): 20 to 29 s each on 4 vCPUs (AMD EPYC, Intel Xeon).", "ωB97X-D3(BJ) relaxations and vibrations, and single points in four functionals, in PySCF, 2 runs (9 to 12 atoms): 117 to 291 s each on 4 vCPUs (AMD EPYC).", "ωB97X-D3(BJ) relaxations and vibrations, and single points in four functionals, in PySCF (28 atoms): 5,229 s on 16 vCPUs (AMD EPYC).", "search for a reaction's path, with the learned potential OrbMol-v2, 2 runs (37 atoms): 3,043 to 4,396 s each on 16 vCPUs (AMD EPYC).", "ωB97X-D3(BJ) saddle search and vibrations, and single points in four functionals, in PySCF (37 atoms): 4,394 s on 16 vCPUs (AMD EPYC)."]}